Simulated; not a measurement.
{"material": "P6₃/mmc MoS₂(0001) on Pnna SnWO₄(010)", "family": "junctions of semiconductors and insulators", "design": {"substrate": "SnWO4", "film": "MoS2", "fit": 1}, "method": "One abrupt interface between two stoichiometric slabs in vacuum, at 0 K, with the film strained to the substrate. Indices are on the axes of each space group's standard setting. Each crystal was relaxed beforehand in r²SCAN+rVV10 in VASP. The learned potential PET-MAD ranked its faces and endings, and with D3 chose the arrangement, and but for magnetic metals and some other magnets set the film's thinning and inner displacements and each slab's far face, which DFT holds as they are. r²SCAN+rVV10 in our DFT code (PAW, 480 eV, dipole correction) relaxed up to 6 Å on each side of the interface, and the same atoms of each slab alone, for up to three pairs of endings. The values are those of the pair with the highest work of separation less the cost of its two cuts, which is the potential's less what the bare slabs gain in DFT. Band edges are those of the unstrained bulk crystals in HSE06, plus any spin–orbit shift from r²SCAN in VASP, lined up by the atoms' potentials in each slab's middle, and followed to the interface along any field there.", "check_against_measurements": {"summary": "The valence offsets were compared with published measurements on 103 pairs, whatever face was measured, and the conduction offsets on 40, many of them derived from measured gaps. They were 0.91 and 0.93 eV off (root mean square). Half of the valence offsets were within 0.38 eV, but 19 missed by over 1 eV, and the worst by 3.9 eV. Sorted afterwards, those with a face that is said to be made neutral by a partly filled plane, or with a warning of a field, did no better than predicting no change, and those with a gap of over 6 eV were about 1.2 eV off. The work and the dipole are unchecked. About a fifth of the library was added after this comparison: most of its magnets, ordered alloys and semimetals, every crystal of over 24 atoms, and those with Pr, Nd or a noble gas.", "properties": {"valence offset": {"bar": "missed, with a mean error in a change of 0.92 eV, against a bar of 0.35 and 1.76 for predicting no change", "least_change_taken_as_resolved": "0.95 eV"}, "conduction offset": {"bar": "missed, with a mean error in a change of 0.70 eV, against a bar of 0.35 and 1.42 for predicting no change", "least_change_taken_as_resolved": "0.95 eV"}}}, "warnings": ["Nothing tests how far the two crystals would react in time, or whether this interface could be grown. Other faces, endings or oxygen contents can give very different values."], "caution": "Some of these results are doubtful; see the notes after them.", "substrate": {"formula": "SnWO4", "space_group": "Pnna", "lattice_lengths_A": [5.564, 11.667, 4.98], "face": "(010)", "cells_in_the_ending": 1, "outer_planes_before_relaxing": "Sn, O₂ at 1.2 Å, O₂ at 2.4 Å, W₂ at 2.9 Å (the cut goes through a plane of Sn₂, and leaves it partly filled, with Sn)", "on_the_relaxed_bare_face": "each element's outermost atom lies at a depth of 0.0 Å for Sn, 0.8 Å for O and 2.5 Å for W", "hse06_gap_eV": 1.78, "r2scan_rvv10_gap_without_spin_orbit_coupling_eV": 1.25, "spin_orbit_coupling_included": true, "bare_ionisation_energy_eV": 5.54, "bare_electron_affinity_eV": 3.76}, "film": {"formula": "MoS2", "space_group": "P6_3/mmc", "lattice_lengths_A": [3.175, 3.175, 12.402], "face": "(0001)", "cells_in_the_ending": 1, "outer_planes_before_relaxing": "S, Mo at 1.6 Å", "on_the_relaxed_bare_face": "each element's outermost atom lies at a depth of 0.0 Å for S and 1.5 Å for Mo", "note": "The lattice lengths are the unstrained crystal's, and the bare levels the strained film's.", "hse06_gap_eV": 1.45, "r2scan_rvv10_gap_without_spin_orbit_coupling_eV": 1.01, "spin_orbit_coupling_included": true, "bare_ionisation_energy_eV": 5.87, "bare_electron_affinity_eV": 4.42}, "fit": "6 cells of MoS₂(0001) on 2 of SnWO₄(010), with [1-100] along [100], in 55.4 Å² and 168 atoms; the film is strained by +4.6% and +1.2% in the plane and −1.0% along its normal", "values": {"valence_offset_eV": -0.22, "conduction_offset_eV": -0.55, "work_of_separation_J_per_m2": 0.21, "shortest_distance_across_A": 3.41, "interface_dipole_eV": 0.11, "alignment": "staggered (type II), with the lower conduction edge in MoS₂ and the higher valence edge in SnWO₄"}, "standard_errors": {}, "definitions": {"valence_offset_eV": "The film's valence edge less the substrate's.", "conduction_offset_eV": "The film's conduction edge less the substrate's.", "work_of_separation_J_per_m2": "The energy to part the interface into two relaxed slabs, with the film still strained.", "shortest_distance_across_A": "The shortest distance between an atom of the substrate and one of the film.", "interface_dipole_eV": "How far joining raises the film's levels against the substrate's, from where a common vacuum level puts them."}, "search": ["the learned potential PET-MAD, with D3's dispersion, relaxed 32 placings, and has a work of separation of 0.23 J/m² for this one", "SnWO₄ ends, before relaxing and in one cell of its face, in Sn, O₂ at 1.2 Å, O₂ at 2.4 Å, W₂ at 2.9 Å (the cut goes through a plane of Sn₂, and leaves it partly filled, with Sn)", "MoS₂ ends, before relaxing and in one cell of its face, in S, Mo at 1.6 Å"], "other_endings": [], "bonding": "shortest distance across 3.41 Å (S–Sn, the film's atom first); contacts within 1.17 times their covalent radii and 0.7 Å of both atoms' shortest: none", "structure": {"cell_A": [[0.0, 5.564, 0.0], [-9.959, 0.0, 0.0], [0.0, 0.0, 60.48]], "symbols": "Sn O O O O W W O O O O Sn Sn O O O O W W O O O O Sn Sn O O O O W W O O O O Sn Sn O O O O W W O O O O Sn Sn O O O O W W O O O O Sn Sn O O O O W W O O O O Sn Sn O O O O W W O O O O Sn Sn O O O O W W O O O O Sn S Mo S S Mo S S Mo S S Mo S S Mo S S Mo S S Mo S S Mo S S Mo S S Mo S S Mo S S Mo S S Mo S S Mo S S Mo S S Mo S S Mo S S Mo S S Mo S S Mo S S Mo S S Mo S S Mo S S Mo S", "substrate_atoms": 96, "positions_from_the_learned_potential_A": [[-1.22, 3.9, 6.75], [-4.51, 4.72, 7.65], [-0.6, 2.09, 7.6], [-2.66, 0.75, 8.74], [-2.23, 3.66, 8.69], [-1.28, 1.72, 9.27], [-3.75, 4.56, 9.31], [-5.14, 0.43, 9.85], [-9.7, 3.18, 9.88], [-2.99, 5.02, 11.0], [-2.0, 2.25, 10.94], [-1.39, 4.17, 12.17], [-3.59, 1.39, 12.17], [-2.0, 0.55, 13.39], [-2.98, 3.33, 13.39], [-0.0, 4.86, 14.53], [-4.98, 2.08, 14.53], [-3.73, 3.68, 15.09], [-1.24, 0.89, 15.09], [-2.49, 4.86, 15.64], [-2.49, 2.08, 15.64], [-0.49, 0.55, 16.79], [-4.49, 3.33, 16.79], [-1.1, 4.17, 18.0], [-3.88, 1.39, 18.0], [-4.49, 5.01, 19.22], [-0.49, 2.23, 19.22], [-2.49, 0.7, 20.36], [-2.49, 3.48, 20.36], [-1.24, 1.89, 20.92], [-3.73, 4.67, 20.92], [-4.98, 0.7, 21.48], [-0.0, 3.48, 21.48], [-2.98, 5.01, 22.62], [-2.0, 2.23, 22.62], [-1.39, 4.17, 23.84], [-3.59, 1.39, 23.84], [-1.98, 0.52, 24.98], [-2.97, 3.31, 25.05], [-9.81, 5.11, 26.12], [-5.23, 2.35, 26.12], [-3.7, 3.81, 26.74], [-1.22, 0.99, 26.68], [-2.33, 4.81, 27.27], [-2.74, 1.89, 27.26], [-0.46, 0.82, 28.33], [-4.35, 3.42, 28.4], [-3.73, 1.57, 29.22], [-6.2, 3.9, 6.75], [-9.49, 4.72, 7.65], [-5.58, 2.09, 7.6], [-7.64, 0.75, 8.74], [-7.21, 3.66, 8.69], [-6.26, 1.72, 9.27], [-8.73, 4.56, 9.31], [-0.17, 0.43, 9.85], [-4.72, 3.18, 9.88], [-7.97, 5.02, 11.0], [-6.98, 2.25, 10.94], [-6.37, 4.17, 12.17], [-8.57, 1.39, 12.17], [-6.98, 0.55, 13.39], [-7.96, 3.33, 13.39], [-4.98, 4.86, 14.53], [-9.96, 2.08, 14.53], [-8.71, 3.68, 15.09], [-6.22, 0.89, 15.09], [-7.47, 4.86, 15.64], [-7.47, 2.08, 15.64], [-5.47, 0.55, 16.79], [-9.47, 3.33, 16.79], [-6.08, 4.17, 18.0], [-8.86, 1.39, 18.0], [-9.47, 5.01, 19.22], [-5.47, 2.23, 19.22], [-7.47, 0.7, 20.36], [-7.47, 3.48, 20.36], [-6.22, 1.89, 20.92], [-8.71, 4.67, 20.92], [-9.96, 0.7, 21.48], [-4.98, 3.48, 21.48], [-7.96, 5.01, 22.62], [-6.98, 2.23, 22.62], [-6.37, 4.17, 23.84], [-8.57, 1.39, 23.84], [-6.97, 0.52, 24.99], [-7.95, 3.31, 25.05], [-4.83, 5.1, 26.16], [-0.24, 2.35, 26.09], [-8.69, 3.82, 26.72], [-6.22, 0.99, 26.69], [-7.32, 4.81, 27.27], [-7.73, 1.91, 27.28], [-5.47, 0.82, 28.35], [-9.38, 3.46, 28.37], [-8.73, 1.66, 29.24], [-3.33, 4.7, 53.73], [-1.67, 0.06, 52.19], [-3.33, 4.7, 50.66], [-1.67, 0.06, 47.62], [-3.33, 4.71, 46.08], [-1.67, 0.06, 44.55], [-3.33, 4.71, 41.47], [-1.67, 0.06, 39.94], [-3.33, 4.71, 38.41], [-1.65, 0.07, 35.39], [-3.31, 4.72, 33.85], [-1.65, 0.06, 32.32], [-6.65, 4.7, 53.73], [-4.99, 0.06, 52.19], [-6.65, 4.7, 50.66], [-4.99, 0.06, 47.62], [-6.65, 4.71, 46.08], [-4.99, 0.06, 44.55], [-6.65, 4.71, 41.47], [-4.99, 0.06, 39.94], [-6.65, 4.71, 38.41], [-4.98, 0.07, 35.38], [-6.63, 4.7, 33.85], [-4.98, 0.06, 32.32], [-4.99, 1.92, 53.73], [-3.33, 2.84, 52.19], [-4.99, 1.92, 50.66], [-3.33, 2.84, 47.62], [-4.99, 1.92, 46.08], [-3.33, 2.84, 44.55], [-4.99, 1.93, 41.47], [-3.33, 2.85, 39.94], [-4.99, 1.93, 38.41], [-3.32, 2.85, 35.38], [-4.98, 1.93, 33.85], [-3.31, 2.86, 32.33], [-0.01, 4.7, 53.73], [-8.31, 0.06, 52.19], [-0.01, 4.7, 50.66], [-8.31, 0.06, 47.62], [-0.01, 4.71, 46.08], [-8.31, 0.06, 44.55], [-0.01, 4.71, 41.47], [-8.31, 0.06, 39.94], [-0.01, 4.71, 38.41], [-8.3, 0.06, 35.38], [-9.96, 4.71, 33.85], [-8.29, 0.05, 32.33], [-8.31, 1.92, 53.73], [-6.65, 2.84, 52.19], [-8.31, 1.92, 50.66], [-6.65, 2.84, 47.62], [-8.31, 1.92, 46.08], [-6.65, 2.84, 44.55], [-8.31, 1.93, 41.47], [-6.65, 2.85, 39.94], [-8.31, 1.93, 38.41], [-6.64, 2.84, 35.38], [-8.29, 1.92, 33.84], [-6.63, 2.84, 32.31], [-1.67, 1.92, 53.73], [-0.01, 2.84, 52.19], [-1.67, 1.92, 50.66], [-0.01, 2.84, 47.62], [-1.67, 1.92, 46.08], [-0.01, 2.84, 44.55], [-1.67, 1.93, 41.47], [-0.01, 2.85, 39.94], [-1.67, 1.93, 38.41], [-9.95, 2.84, 35.38], [-1.66, 1.93, 33.85], [-9.96, 2.84, 32.32]], "relaxed_positions_A": [[-1.22, 3.9, 6.75], [-4.51, 4.72, 7.65], [-0.6, 2.09, 7.6], [-2.66, 0.75, 8.74], [-2.23, 3.66, 8.69], [-1.28, 1.72, 9.27], [-3.75, 4.56, 9.31], [-5.14, 0.43, 9.85], [-9.7, 3.18, 9.88], [-2.99, 5.02, 11.0], [-2.0, 2.25, 10.94], [-1.39, 4.17, 12.17], [-3.59, 1.39, 12.17], [-2.0, 0.55, 13.39], [-2.98, 3.33, 13.39], [-0.0, 4.86, 14.53], [-4.98, 2.08, 14.53], [-3.73, 3.68, 15.09], [-1.24, 0.89, 15.09], [-2.49, 4.86, 15.64], [-2.49, 2.08, 15.64], [-0.49, 0.55, 16.79], [-4.49, 3.33, 16.79], [-1.1, 4.17, 18.0], [-3.88, 1.39, 18.0], [-4.49, 5.01, 19.22], [-0.49, 2.23, 19.22], [-2.49, 0.7, 20.36], [-2.49, 3.48, 20.36], [-1.24, 1.89, 20.92], [-3.73, 4.67, 20.92], [-4.98, 0.7, 21.48], [-0.0, 3.48, 21.48], [-2.98, 5.01, 22.62], [-2.0, 2.23, 22.62], [-1.39, 4.17, 23.84], [-3.59, 1.39, 23.84], [-1.99, 0.53, 25.0], [-2.97, 3.32, 25.09], [-9.82, 5.12, 26.16], [-5.23, 2.37, 26.15], [-3.7, 3.81, 26.76], [-1.22, 0.99, 26.68], [-2.35, 4.83, 27.31], [-2.75, 1.9, 27.28], [-0.49, 0.84, 28.37], [-4.34, 3.42, 28.44], [-3.74, 1.56, 29.2], [-6.2, 3.9, 6.75], [-9.49, 4.72, 7.65], [-5.58, 2.09, 7.6], [-7.64, 0.75, 8.74], [-7.21, 3.66, 8.69], [-6.26, 1.72, 9.27], [-8.73, 4.56, 9.31], [-0.17, 0.43, 9.85], [-4.72, 3.18, 9.88], [-7.97, 5.02, 11.0], [-6.98, 2.25, 10.94], [-6.37, 4.17, 12.17], [-8.57, 1.39, 12.17], [-6.98, 0.55, 13.39], [-7.96, 3.33, 13.39], [-4.98, 4.86, 14.53], [-9.96, 2.08, 14.53], [-8.71, 3.68, 15.09], [-6.22, 0.89, 15.09], [-7.47, 4.86, 15.64], [-7.47, 2.08, 15.64], [-5.47, 0.55, 16.79], [-9.47, 3.33, 16.79], [-6.08, 4.17, 18.0], [-8.86, 1.39, 18.0], [-9.47, 5.01, 19.22], [-5.47, 2.23, 19.22], [-7.47, 0.7, 20.36], [-7.47, 3.48, 20.36], [-6.22, 1.89, 20.92], [-8.71, 4.67, 20.92], [-9.96, 0.7, 21.48], [-4.98, 3.48, 21.48], [-7.96, 5.01, 22.62], [-6.98, 2.23, 22.62], [-6.37, 4.17, 23.84], [-8.57, 1.39, 23.84], [-6.97, 0.53, 25.01], [-7.95, 3.31, 25.08], [-4.84, 5.11, 26.2], [-0.26, 2.37, 26.13], [-8.68, 3.82, 26.75], [-6.21, 0.99, 26.7], [-7.34, 4.84, 27.31], [-7.73, 1.92, 27.29], [-5.5, 0.83, 28.39], [-9.37, 3.46, 28.41], [-8.74, 1.64, 29.22], [-3.32, 4.73, 53.77], [-1.66, 0.08, 52.24], [-3.32, 4.73, 50.71], [-1.66, 0.08, 47.66], [-3.32, 4.73, 46.13], [-1.66, 0.08, 44.6], [-3.32, 4.73, 41.52], [-1.66, 0.09, 39.99], [-3.32, 4.73, 38.46], [-1.66, 0.06, 35.37], [-3.32, 4.71, 33.85], [-1.66, 0.05, 32.31], [-6.64, 4.73, 53.77], [-4.98, 0.08, 52.24], [-6.64, 4.73, 50.71], [-4.98, 0.08, 47.66], [-6.64, 4.73, 46.13], [-4.98, 0.08, 44.6], [-6.64, 4.73, 41.52], [-4.98, 0.09, 39.99], [-6.64, 4.73, 38.46], [-4.98, 0.06, 35.37], [-6.64, 4.7, 33.85], [-4.98, 0.05, 32.31], [-4.98, 1.95, 53.77], [-3.32, 2.86, 52.24], [-4.98, 1.95, 50.71], [-3.32, 2.87, 47.66], [-4.98, 1.95, 46.13], [-3.32, 2.87, 44.6], [-4.98, 1.95, 41.52], [-3.32, 2.87, 39.99], [-4.98, 1.95, 38.46], [-3.32, 2.84, 35.37], [-4.98, 1.92, 33.83], [-3.32, 2.86, 32.32], [-0.0, 4.73, 53.77], [-8.3, 0.08, 52.24], [-0.0, 4.73, 50.71], [-8.3, 0.08, 47.66], [-0.0, 4.73, 46.13], [-8.3, 0.08, 44.6], [-0.0, 4.73, 41.52], [-8.3, 0.09, 39.99], [0.0, 4.73, 38.46], [-8.3, 0.05, 35.37], [-9.96, 4.7, 33.84], [-8.3, 0.04, 32.32], [-8.3, 1.95, 53.77], [-6.64, 2.86, 52.24], [-8.3, 1.95, 50.71], [-6.64, 2.87, 47.66], [-8.3, 1.95, 46.13], [-6.64, 2.87, 44.6], [-8.3, 1.95, 41.52], [-6.64, 2.87, 39.99], [-8.3, 1.95, 38.46], [-6.64, 2.83, 35.36], [-8.3, 1.91, 33.83], [-6.64, 2.84, 32.3], [-1.66, 1.95, 53.77], [-0.0, 2.86, 52.24], [-1.66, 1.95, 50.71], [-0.0, 2.87, 47.66], [-1.66, 1.95, 46.13], [-0.0, 2.87, 44.6], [-1.66, 1.95, 41.52], [0.0, 2.87, 39.99], [-1.66, 1.95, 38.46], [-9.96, 2.83, 35.36], [-1.66, 1.92, 33.83], [-9.96, 2.84, 32.3]], "largest_force_eV_per_A": 0.063}, "notes_on_the_results": {"warnings": ["SnWO₄'s bare levels, and so the dipole, are those of its partly filled plane, and may be far from a real surface's. So may the line-up, where the crystals hardly bond."]}, "run_times": ["structure search with the learned potential PET-MAD and D3 (168 atoms): 339 s on 16 vCPUs (AMD EPYC).", "r²SCAN+rVV10 potentials and edges of a bulk crystal in our DFT code, 2 runs (6 to 24 atoms): 5 to 9 s each on 16 vCPUs (AMD EPYC, Intel Xeon).", "HSE06 band edges of a bulk crystal in our DFT code (24 atoms): 11 s on 60 vCPUs (AMD EPYC).", "HSE06 band edges of a bulk crystal in our DFT code (6 atoms): 6 s on 16 vCPUs (AMD EPYC).", "r²SCAN+rVV10 relaxation of a slab in our DFT code, 3 runs (72 to 168 atoms): 47 to 1,057 s each on 16 vCPUs (AMD EPYC, Intel Xeon).", "r²SCAN+rVV10 single point of a slab in our DFT code, 3 runs (72 to 168 atoms): 54 to 255 s each on 16 vCPUs (AMD EPYC, Intel Xeon)."]}